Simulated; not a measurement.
{"formula": "TlSrIO6", "space_group": "P-31c", "property": "orbital make-up of the electronic states", "method": {"name": "r²SCAN, with Löwdin's projections of the states", "program": "our DFT code", "known_error": "In our tests on 61 crystals, our DFT code and VASP agreed within 0.05 eV on a centre and 1 point on a share nine times in ten, but another choice of orbitals often changes a share by 10 to 60% of itself, and typically moves a centre by 0.1 eV, or by 0.3 for an early metal's d and 0.7 for a metal's p."}, "notes": ["Our DFT code projects the states on free atoms' orbitals, made orthogonal by Löwdin's method, and our own script averages over energy, so counts and shares are approximate.", "A shell's centre is the mean energy of the middle 80% of its filled states, over all its element's atoms, and its marks are the means around their 10% and 90% points. Its count includes its share of the bonds, so a formally empty shell has one too.", "What a shell has below the lowest energy that is counted, as in the 2s bands of N, O and F, is left out, so its count can be short.", "Energies are from the valence-band top, and states are counted down to −12 eV, or −17 for Tl 6s. A shell may have gaps between its marks, so its centre is a mean and needn't be a level. Weight in a distant band can pull a mark far out, and the centre too.", "The shares of the highest filled and the lowest empty state are means over any states that are degenerate with them. Those within 0.3 eV can differ, since a flatter band nearby can outweigh that state.", "The empty d shell of Sr is projected on for the shares, and not for the counts.", "The d shell of Sr is wide enough to take in part of the neighbours' states, so its weight in the filled states can be too high.", "These states are calculated without spin–orbit coupling, which would split I 5p and Tl 6p.", "The remaining notes are on the crystal's structure and ground state.", "The gap in r²SCAN is typically 20 to 30% too narrow, by our tests."], "caution": "Some of these results are doubtful; see the notes after them.", "structure": {"cell": {"a": 5.546, "c": 10.319}, "sites": [["Tl", "2c", "1/3", "2/3", 0.25], ["Sr", "2b", 0, 0, 0], ["I", "2d", "2/3", "1/3", 0.25], ["O", "12i", 0.0495, 0.3942, 0.6442]], "relaxed_in": "r²SCAN", "starting_structure": "a guess, made by putting other elements into another crystal's structure, and relaxing or resizing it with learned potentials"}, "values": {"filled_shells": {"Tl 6s": {"electrons_per_atom": 0.8, "centre_eV": -5.35, "lower_mark_eV": -7.3, "upper_mark_eV": -4.5}, "Tl 6p": {"electrons_per_atom": 0.7, "centre_eV": -3.12, "lower_mark_eV": -6.3, "upper_mark_eV": -1.4}, "I 5p": {"electrons_per_atom": 1.4, "centre_eV": -5.67, "lower_mark_eV": -6.5, "upper_mark_eV": -5.2}, "O 2p": {"electrons_per_atom": 5.0, "centre_eV": -2.15, "lower_mark_eV": -5.8, "upper_mark_eV": -0.3}}, "shares_within_0.3_eV_of_the_valence_band_top_percent": {"O 2p": 95, "Sr 4d": 1, "the rest": 4}, "shares_within_0.3_eV_of_the_conduction_band_bottom_percent": {"O 2p": 33, "Tl 6s": 23, "the rest": 43}, "shares_of_the_highest_filled_state_percent": {"O 2p": 95, "Sr 4d": 1, "the rest": 4}, "shares_of_the_lowest_empty_state_percent": {"O 2p": 30, "Tl 6s": 22, "the rest": 47}}, "ground_state": {"method": "r²SCAN", "program": "our DFT code", "energy_above_hull_meV_per_atom": 0, "magnetic_order": "none"}, "notes_on_the_results": {"notes": ["The rest of the states lies in shells that aren't named, such as most elements' outer s, or in no orbital, as between the atoms. At the conduction-band bottom it is so large that the named shells are a poor description. Most metals' empty p shells aren't projected on, so their neighbours' counts and shares take in part of that weight."]}, "run_times": {"this_property": ["Our DFT code, r²SCAN single point with density of states, 2 runs (18 atoms, 75 k-points, 864-point k-mesh for the density of states): 24 to 27 s each on 16 vCPUs (Intel Xeon).", "Of these, the runs added for the analysis of the shells (methods run: r²SCAN) used 6.4 vCPU-minutes.", "Of these, the runs added for the analysis of the band edges (methods run: r²SCAN) used 7.2 vCPU-minutes.", "A calculation may also rest on runs that weren't added for it."]}}